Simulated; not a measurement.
{"series": "The size of Cr on a site of Al in crystals with a gap, at the charge +1", "what_changes": "the host", "about": "These values are gathered from the members' own records, and the series may have further members that aren't given here. A pair of members is compared in the methods that have both. The methods disagree on it if two put it in opposite orders, each by more than any stated margin, and it's otherwise too close to tell if one is within that margin. Signs are counted likewise. A percentage is null where the mean size is within the margin. Agreement between methods doesn't show that they're right.", "quantities": [{"quantity": "the relaxation volume with the Fermi level tied to the conduction band's edge, in Å³", "methods_and_checks": ["Plane-wave PAW DFT, from supercells' stresses, with each method on its own lattice. Against measurements, and as a share of their mean size, HSE06 missed the volumes of 12 dopants in Si, Ge, GaAs and diamond by 20% on average, the pressure shifts of 16 levels in Si, Ge, GaAs and InP by 19%, and the traceless dipoles of 6 defects in Si and diamond by 26%, with every clear sign right. Most of those levels' shifts are largely the band's own. No other host was checked, and so no oxide or nitride."], "members": [{"member": "rhombohedral LaAlO3", "HSE06": 0.3, "DD-r²SCAN": 0.6, "r²SCAN": 1.2}, {"member": "wurtzite AlN", "HSE06": 7.6, "DD-r²SCAN": 7.7, "r²SCAN": 7.7}, {"member": "zinc-blende AlAs", "HSE06": -3.0, "DD-r²SCAN": -2.8, "r²SCAN": -3.9}, {"member": "α-Al2O3", "HSE06": 10.1, "DD-r²SCAN": 9.9, "r²SCAN": 10.2}], "agreement": {"margin": 0.7, "all methods": {"on_each_member's_sign": {"agree": 3, "disagree": 0, "too_close_to_tell": 1}, "on_each_pair's_order": {"agree": 6, "disagree": 0}}, "DD-r²SCAN against HSE06": {"on_each_member's_sign": {"agree": 3, "disagree": 0, "too_close_to_tell": 1}, "on_each_pair's_order": {"agree": 6, "disagree": 0}, "mean_difference": 0.1, "mean_absolute_difference_as_percent_of_the_mean_size": 3.8, "mean_absolute_difference_in_changes_between_members_as_percent_of_their_mean_size": 3.4}, "r²SCAN against HSE06": {"on_each_member's_sign": {"agree": 3, "disagree": 0, "too_close_to_tell": 1}, "on_each_pair's_order": {"agree": 6, "disagree": 0}, "mean_difference": 0.05, "mean_absolute_difference_as_percent_of_the_mean_size": 9.5, "mean_absolute_difference_in_changes_between_members_as_percent_of_their_mean_size": 11.6}}}]}